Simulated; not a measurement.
{"formula": "VRuSi", "space_group": "Ima2", "property": "Bader charges", "method": {"name": "r²SCAN, with Bader's analysis of the density", "program": "our DFT code", "known_error": "In our tests on over 100 crystals, our DFT code's and VASP's mean charges of an element differed by 0.01 e in the median, and by about 0.3 e at most, in perchlorates, where our DFT code's match a calculation with all the electrons."}, "notes": ["Sites are numbered by element in the order of the structure's list, and are given only where an element's atoms differ by 0.05 e or more.", "A Bader charge is not an oxidation state: in a salt it's usually smaller, and in an alloy it also counts how the atoms share the space.", "Our own script averages the atoms' charges, and gives any maximum of the density on a bond between two like atoms of a non-metal or metalloid to those atoms.", "Electrons between the atoms, as in an electride, count as an atom's unless the density has a maximum there.", "The remaining notes are on the crystal's structure and ground state.", "r²SCAN can give a metal moments that are too large, or that the real one lacks, and can choose the wrong order.", "r²SCAN's large moments on V made several metals' volumes over 5% too large in our tests."], "structure": {"cell": {"a": 6.824, "b": 11.066, "c": 6.405}, "sites": [["V", "4b", 0.25, 0.0066, 0], ["V", "4b", 0.25, 0.2167, 0.3749], ["V", "4b", 0.25, 0.6931, 0.8862], ["Ru", "4a", 0, 0, 0.3349], ["Ru", "8c", 0.0404, 0.6292, 0.2148], ["Si", "4b", 0.25, 0.0337, 0.6014], ["Si", "8c", 0.0084, 0.6665, 0.585]], "relaxed_in": "r²SCAN", "starting_structure": "a guess, made by putting other elements into another crystal's structure, and relaxing or resizing it with learned potentials"}, "values": {"mean_charges_e": {"V": 1.14, "Ru": -0.98, "Si": -0.16}, "charges_of_unlike_sites_e": {"V1": 1.13, "V2": 1.12, "V3": 1.18, "Ru1": -0.89, "Ru2": -1.03, "Si1": 0.33, "Si2": -0.4}, "mean_basin_volumes_Å3": {"V": 10.0, "Ru": 17.1, "Si": 13.2}}, "ground_state": {"method": "r²SCAN", "program": "our DFT code", "energy_above_hull_meV_per_atom": 52, "magnetic_order": "antiferromagnetic"}, "run_times": {"this_property": ["Our DFT code, r²SCAN single point with Bader charges (36 atoms, 192 k-points, spin-polarised): 9.3 min on 16 vCPUs (Intel Xeon)."]}}